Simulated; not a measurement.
{"formula": "KGaPo2", "space_group": "I4/mcm", "property": "band gap", "method": {"name": "HSE06, without phonons or spin–orbit coupling, but for the values that name the coupling", "program": "dft", "known_error": "We have no test against measurement on compounds of Po or At, and in our tests on 56 of Tl, Pb or Bi, HSE06 without spin–orbit coupling missed the measured gap by 0.5 eV on average, and was usually too wide."}, "notes": ["HSE06's band edges were sought on its k-mesh, at points where the ground state's bands lie at or near their edges, and where its own levels pointed to a narrower gap. So a place that symmetry doesn't fix is usually taken from those bands, and is only rough.", "The change that spin–orbit coupling makes to the gap is from HSE06 made self-consistent with it.", "The gap with the coupling is the one to compare with measurement.", "In our tests on 16 gaps under 4 eV, HSE06 with the coupling was 0.2 eV narrower than measured on average, and it can be 1 eV narrower in an ionic crystal.", "Coordinates of k are in the reciprocal axes of the conventional cell.", "The remaining notes are on the crystal's structure and ground state.", "Nearly all the compounds of Po from which the hull is built are copies of like elements' compounds, so a missing competing phase is likelier than usual."], "structure": {"cell": {"a": 8.704, "c": 7.127}, "sites": [["K", "4a", 0, 0, 0.25], ["Ga", "4b", 0, 0.5, 0.25], ["Po", "8h", 0.1705, 0.6705, 0]], "relaxed_in": "r²SCAN+rVV10", "starting_structure": "a guess, made by putting other elements into another crystal's structure, with its cell estimated from like compounds, by learned potentials and a fit to DFT's volumes"}, "values": {"band_gap_eV": 0.85, "gap_type": "indirect", "valence_top_at": "near k = (0.24, 0.24, 0)", "conduction_bottom_at": "zone-boundary point k = (1, 0, 0)", "least_direct_gap_eV": 1.13, "least_direct_gap_at": "zone-boundary point k = (1, 0, 0)", "band_gap_with_spin_orbit_eV": 0.26, "least_direct_gap_with_spin_orbit_eV": 1.11}, "ground_state": {"method": "r²SCAN+rVV10", "program": "dft", "energy_above_hull_meV_per_atom": 0, "band_gap_eV": 0.5, "band_gap_with_spin_orbit_eV": 0.0, "magnetic_order": "none"}, "run_times": {"this_property": ["HSE06 single point with band energies, 2 runs (8 atoms): 27 s (45 k-points, bands at 4 k-points) and 28 s (63 k-points, bands at 3 k-points) on 16 vCPUs (Intel Xeon).", "HSE06+SOC single point with band energies (8 atoms, 45 k-points, bands at 2 k-points): 2.2 min on 32 vCPUs (AMD EPYC).", "Together these used 87 vCPU-minutes."]}}